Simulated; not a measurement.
{"material": "R-3m Bi₂Te₃(0001) on C2/c YNbO₄(010)", "family": "junctions of semiconductors and insulators", "design": {"substrate": "YNbO4", "film": "Bi2Te3", "fit": 1}, "method": "One abrupt interface between two stoichiometric slabs in vacuum, at 0 K, with the film strained to the substrate. Indices are on the axes of each space group's standard setting. Each crystal was relaxed beforehand in r²SCAN+rVV10 in VASP. The learned potential PET-MAD ranked its faces and endings, and with D3 chose the arrangement, and but for magnetic metals and some other magnets set the film's thinning and inner displacements and each slab's far face, which DFT holds as they are. r²SCAN+rVV10 in our DFT code (PAW, 480 eV, dipole correction) relaxed up to 6 Å on each side of the interface, and the same atoms of each slab alone, for up to three pairs of endings. The values are those of the pair with the highest work of separation less the cost of its two cuts, which is the potential's less what the bare slabs gain in DFT. Band edges are those of the unstrained bulk crystals in HSE06, plus any spin–orbit shift, lined up by the atoms' potentials in each slab's middle, and followed to the interface along any field there. The spin–orbit shifts of Bi₂Te₃ are HSE06's own, on that build. They're how far the whole zone's edges move, against the mean potential, when the coupling is turned on. The spin–orbit shifts of YNbO₄ are from r²SCAN in VASP.", "check_against_measurements": {"summary": "The valence offsets were compared with published measurements on 103 pairs, whatever face was measured, and the conduction offsets on 40, many of them derived from measured gaps. They were 0.91 and 0.93 eV off (root mean square). Half of the valence offsets were within 0.38 eV, but 19 missed by over 1 eV, and the worst by 3.9 eV. Sorted afterwards, those with a face that is said to be made neutral by a partly filled plane, or with a warning of a field, did no better than predicting no change, and those with a gap of over 6 eV were about 1.2 eV off. The work and the dipole are unchecked. About a fifth of the library was added after this comparison: most of its magnets, ordered alloys and semimetals, every crystal of over 24 atoms, and those with Pr, Nd or a noble gas.", "properties": {"valence offset": {"bar": "missed, with a mean error in a change of 0.92 eV, against a bar of 0.35 and 1.76 for predicting no change", "least_change_taken_as_resolved": "0.95 eV"}, "conduction offset": {"bar": "missed, with a mean error in a change of 0.70 eV, against a bar of 0.35 and 1.42 for predicting no change", "least_change_taken_as_resolved": "0.95 eV"}}}, "known_limit": "Our DFT code often warns that a k-mesh, which is shifted off Γ, lacks the crystal's symmetry. For 107 bulk crystals with that warning, the HSE06 gaps were within 0.1 eV of VASP's. Its effect on the slabs is untested.", "warnings": ["Nothing tests how far the two crystals would react in time, or whether this interface could be grown. Other faces, endings or oxygen contents can give very different values."], "caution": "Some of these results are doubtful; see the notes after them.", "substrate": {"formula": "YNbO4", "space_group": "C2/c", "lattice_lengths_A": [7.042, 10.927, 5.073], "face": "(010)", "cells_in_the_ending": 1, "outer_planes_before_relaxing": "O₂, YNb at 1.0 Å, O₂ at 2.0 Å, O₂ at 2.7 Å", "on_the_relaxed_bare_face": "each element's outermost atom lies at a depth of 0.0 Å for O, 1.0 Å for Y and 1.1 Å for Nb", "hse06_gap_eV": 5.18, "r2scan_rvv10_gap_without_spin_orbit_coupling_eV": 4.1, "spin_orbit_coupling_included": true, "bare_ionisation_energy_eV": 8.47, "bare_electron_affinity_eV": 3.29}, "film": {"formula": "Bi2Te3", "space_group": "R-3m", "lattice_lengths_A": [4.393, 4.393, 31.582], "face": "(0001)", "cells_in_the_ending": 1, "outer_planes_before_relaxing": "Te, Bi at 1.7 Å", "on_the_relaxed_bare_face": "each element's outermost atom lies at a depth of 0.0 Å for Te and 1.7 Å for Bi", "note": "The lattice lengths are the unstrained crystal's, and the bare levels the strained film's.", "hse06_gap_eV": 0.08, "r2scan_rvv10_gap_without_spin_orbit_coupling_eV": 0.72, "spin_orbit_coupling_included": true, "bare_ionisation_energy_eV": 5.22, "bare_electron_affinity_eV": 5.14}, "fit": "5 cells of Bi₂Te₃(0001) on 3 of YNbO₄(010), with [10-10] along [102], in 80.2 Å² and 219 atoms; the film is strained by +0.7% and −4.7% in the plane and +2.5% along its normal", "values": {"valence_offset_eV": 3.03, "conduction_offset_eV": -2.07, "work_of_separation_J_per_m2": 0.31, "shortest_distance_across_A": 3.23, "interface_dipole_eV": -0.22, "alignment": "straddling (type I), with the lower conduction edge in Bi₂Te₃ and the higher valence edge in Bi₂Te₃"}, "standard_errors": {}, "definitions": {"valence_offset_eV": "The film's valence edge less the substrate's.", "conduction_offset_eV": "The film's conduction edge less the substrate's.", "work_of_separation_J_per_m2": "The energy to part the interface into two relaxed slabs, with the film still strained.", "shortest_distance_across_A": "The shortest distance between an atom of the substrate and one of the film.", "interface_dipole_eV": "How far joining raises the film's levels against the substrate's, from where a common vacuum level puts them."}, "search": ["the learned potential PET-MAD, with D3's dispersion, relaxed 32 placings, and has a work of separation of 0.32 J/m² for this one", "YNbO₄ ends, before relaxing and in one cell of its face, in O₂, YNb at 1.0 Å, O₂ at 2.0 Å, O₂ at 2.7 Å", "Bi₂Te₃ ends, before relaxing and in one cell of its face, in Te, Bi at 1.7 Å"], "other_endings": [], "bonding": "shortest distance across 3.23 Å (Te–O, the film's atom first); contacts within 1.17 times their covalent radii and 0.7 Å of both atoms' shortest: none", "structure": {"cell_A": [[5.474, 5.27, 0.0], [-9.745, 5.27, 0.0], [0.0, 0.0, 67.2]], "symbols": "O O Y Nb O O O O Nb Y O O O O Y Nb O O O O Nb Y O O O O Y Nb O O O O Nb Y O O O O Y Nb O O O O Nb Y O O O O Y Nb O O O O Nb Y O O O O Y Nb O O O O Nb Y O O O O Y Nb O O O O Nb Y O O O O Y Nb O O O O Nb Y O O O O Y Nb O O O O Nb Y O O O O Y Nb O O O O Nb Y O O O O Y Nb O O O O Nb Y O O O O Y Nb O O O O Nb Y O O Te Bi Te Bi Te Te Bi Te Bi Te Te Bi Te Bi Te Te Bi Te Bi Te Te Bi Te Bi Te Te Bi Te Bi Te Te Bi Te Bi Te Te Bi Te Bi Te Te Bi Te Bi Te Te Bi Te Bi Te Te Bi Te Bi Te Te Bi Te Bi Te Te Bi Te Bi Te Te Bi Te Bi Te Te Bi Te Bi Te", "substrate_atoms": 144, "positions_from_the_learned_potential_A": [[-4.92, 4.18, 7.21], [-1.88, 6.37, 7.21], [-3.2, 7.91, 8.2], [-5.94, 5.27, 8.26], [-7.16, 4.0, 9.08], [0.36, 6.53, 9.09], [-2.23, 6.58, 9.9], [-4.17, 9.23, 9.9], [-3.4, 5.27, 10.67], [-0.66, 7.91, 10.92], [-4.61, 6.11, 11.79], [-7.27, 4.43, 11.79], [-2.01, 7.06, 12.68], [-4.4, 8.75, 12.68], [-5.94, 5.27, 13.58], [-3.2, 7.9, 13.82], [-4.36, 6.61, 14.64], [-2.04, 9.2, 14.64], [-4.98, 3.93, 15.33], [-1.83, 6.61, 15.33], [-0.67, 7.9, 16.15], [-3.4, 5.27, 16.39], [-1.86, 8.75, 17.29], [0.53, 7.06, 17.29], [-4.75, 4.43, 18.14], [-2.06, 6.11, 18.14], [-3.2, 7.9, 19.04], [-5.94, 5.27, 19.28], [-7.1, 3.97, 20.1], [0.29, 6.57, 20.1], [-2.24, 6.57, 20.8], [-4.16, 9.24, 20.8], [-3.4, 5.27, 21.62], [-0.67, 7.9, 21.86], [-4.6, 6.11, 22.76], [-7.28, 4.43, 22.76], [-2.0, 7.06, 23.65], [-4.41, 8.75, 23.64], [-5.94, 5.27, 24.5], [-3.21, 7.9, 24.76], [-4.39, 6.6, 25.55], [-2.02, 9.2, 25.55], [-4.92, 3.92, 26.34], [-1.9, 6.62, 26.36], [-0.67, 7.91, 27.13], [-3.41, 5.27, 27.26], [-1.7, 8.97, 28.22], [0.37, 6.86, 28.21], [-4.52, 9.45, 7.21], [-6.95, 6.37, 7.21], [1.47, 2.64, 8.2], [4.21, 5.27, 8.26], [2.98, 4.0, 9.08], [-4.71, 6.53, 9.09], [-7.3, 6.58, 9.9], [0.5, 3.96, 9.9], [-8.48, 5.27, 10.67], [-5.74, 7.91, 10.92], [0.06, 0.84, 11.79], [2.88, 4.43, 11.79], [-7.08, 7.06, 12.68], [0.27, 3.48, 12.68], [4.21, 5.27, 13.58], [1.47, 2.64, 13.82], [0.31, 1.34, 14.64], [2.63, 3.93, 14.64], [-4.58, 9.2, 15.33], [-6.9, 6.61, 15.33], [-5.74, 7.9, 16.15], [-8.48, 5.27, 16.39], [2.81, 3.48, 17.29], [-4.54, 7.06, 17.29], [-4.34, 9.7, 18.14], [-7.13, 6.11, 18.14], [1.47, 2.64, 19.04], [4.21, 5.27, 19.28], [3.05, 3.97, 20.1], [-4.78, 6.57, 20.1], [-7.32, 6.57, 20.8], [0.51, 3.97, 20.8], [-8.48, 5.27, 21.62], [-5.74, 7.9, 21.86], [0.07, 0.84, 22.76], [2.86, 4.43, 22.76], [-7.07, 7.06, 23.65], [0.26, 3.48, 23.65], [4.21, 5.27, 24.49], [1.47, 2.64, 24.77], [0.29, 1.33, 25.55], [2.65, 3.94, 25.55], [-4.51, 9.17, 26.33], [-6.98, 6.63, 26.36], [-5.74, 7.91, 27.14], [-8.49, 5.26, 27.24], [3.02, 3.75, 28.22], [-4.74, 6.84, 28.22], [0.15, 4.18, 7.21], [3.19, 6.37, 7.21], [-3.6, 2.64, 8.2], [-0.87, 5.27, 8.26], [-2.09, 4.0, 9.08], [-0.04, 1.26, 9.09], [2.84, 6.58, 9.9], [-4.57, 3.96, 9.9], [1.67, 5.27, 10.67], [-1.07, 2.64, 10.92], [0.46, 6.11, 11.79], [-2.2, 4.43, 11.79], [-2.41, 1.79, 12.68], [-4.8, 3.48, 12.68], [-0.87, 5.27, 13.58], [-3.6, 2.64, 13.82], [0.71, 6.61, 14.64], [-2.44, 3.93, 14.64], [0.09, 3.93, 15.33], [-2.23, 1.34, 15.33], [-1.07, 2.64, 16.15], [1.67, 5.27, 16.39], [-2.26, 3.48, 17.29], [0.13, 1.79, 17.29], [0.33, 4.43, 18.14], [3.01, 6.11, 18.14], [-3.6, 2.64, 19.04], [-0.87, 5.27, 19.28], [-2.03, 3.97, 20.1], [-0.11, 1.3, 20.1], [2.83, 6.57, 20.8], [-4.56, 3.97, 20.8], [1.67, 5.27, 21.62], [-1.07, 2.64, 21.86], [0.48, 6.11, 22.76], [-2.21, 4.43, 22.76], [-2.4, 1.79, 23.64], [-4.81, 3.48, 23.64], [-0.87, 5.27, 24.5], [-3.6, 2.64, 24.76], [0.69, 6.61, 25.54], [-2.42, 3.94, 25.55], [0.16, 3.91, 26.37], [-2.3, 1.36, 26.33], [-1.08, 2.63, 27.14], [1.68, 5.29, 27.25], [-2.1, 3.69, 28.23], [-0.09, 1.54, 28.21], [0.82, 4.96, 59.99], [0.39, 7.41, 58.24], [2.77, 6.7, 56.14], [1.01, 4.94, 54.06], [0.55, 7.39, 52.3], [2.74, 6.7, 49.21], [-3.18, 3.88, 47.44], [0.49, 7.4, 45.36], [2.83, 6.69, 43.27], [-3.1, 3.88, 41.51], [0.43, 7.4, 38.42], [2.78, 6.69, 36.65], [1.01, 4.91, 34.57], [0.6, 7.38, 32.44], [2.94, 6.61, 30.73], [-1.98, 8.12, 59.99], [-7.89, 5.3, 58.24], [-5.51, 4.59, 56.14], [-1.8, 8.1, 54.06], [-7.72, 5.28, 52.3], [-5.53, 4.59, 49.21], [-5.99, 7.04, 47.44], [-7.79, 5.29, 45.36], [-5.44, 4.59, 43.27], [-5.9, 7.04, 41.51], [-7.85, 5.29, 38.42], [-5.5, 4.59, 36.65], [-1.76, 8.1, 34.61], [-7.67, 5.28, 32.51], [-5.26, 4.58, 30.74], [-3.32, 3.9, 59.99], [-3.75, 6.36, 58.24], [-1.37, 5.65, 56.14], [-3.13, 3.88, 54.06], [-3.58, 6.34, 52.3], [-1.4, 5.64, 49.21], [-1.85, 8.1, 47.44], [-3.65, 6.34, 45.36], [-1.31, 5.64, 43.27], [-1.76, 8.09, 41.51], [-3.71, 6.34, 38.42], [-1.36, 5.64, 36.65], [-3.11, 3.89, 34.57], [-3.53, 6.33, 32.49], [-1.2, 5.63, 30.74], [-0.51, 0.74, 59.99], [-0.95, 3.19, 58.24], [1.43, 2.48, 56.14], [-0.33, 0.72, 54.06], [-0.78, 3.18, 52.3], [1.41, 2.48, 49.21], [0.96, 4.94, 47.44], [-0.84, 3.18, 45.36], [1.5, 2.48, 43.27], [1.04, 4.93, 41.51], [-0.91, 3.18, 38.42], [1.44, 2.48, 36.65], [-0.29, 0.73, 34.57], [-0.74, 3.16, 32.46], [1.65, 2.45, 30.79], [-6.12, 7.06, 59.99], [3.19, 4.25, 58.24], [-4.17, 8.81, 56.14], [-5.93, 7.04, 54.06], [3.36, 4.23, 52.3], [-4.2, 8.8, 49.21], [-0.38, 0.72, 47.44], [3.29, 4.23, 45.36], [-4.11, 8.8, 43.27], [-0.29, 0.72, 41.51], [3.23, 4.24, 38.42], [-4.16, 8.8, 36.65], [-5.9, 7.05, 34.63], [3.41, 4.21, 32.48], [-3.95, 8.85, 30.76]], "relaxed_positions_A": [[-4.92, 4.18, 7.21], [-1.88, 6.37, 7.21], [-3.2, 7.91, 8.2], [-5.94, 5.27, 8.26], [-7.16, 4.0, 9.08], [0.36, 6.53, 9.09], [-2.23, 6.58, 9.9], [-4.17, 9.23, 9.9], [-3.4, 5.27, 10.67], [-0.66, 7.91, 10.92], [-4.61, 6.11, 11.79], [-7.27, 4.43, 11.79], [-2.01, 7.06, 12.68], [-4.4, 8.75, 12.68], [-5.94, 5.27, 13.58], [-3.2, 7.9, 13.82], [-4.36, 6.61, 14.64], [-2.04, 9.2, 14.64], [-4.98, 3.93, 15.33], [-1.83, 6.61, 15.33], [-0.67, 7.9, 16.15], [-3.4, 5.27, 16.39], [-1.86, 8.75, 17.29], [0.53, 7.06, 17.29], [-4.75, 4.43, 18.14], [-2.06, 6.11, 18.14], [-3.2, 7.9, 19.04], [-5.94, 5.27, 19.28], [-7.1, 3.97, 20.1], [0.29, 6.57, 20.1], [-2.24, 6.57, 20.8], [-4.16, 9.24, 20.8], [-3.4, 5.27, 21.62], [-0.67, 7.9, 21.86], [-4.6, 6.11, 22.76], [-7.28, 4.43, 22.76], [-2.0, 7.05, 23.63], [-4.4, 8.75, 23.62], [-5.94, 5.27, 24.52], [-3.21, 7.9, 24.76], [-4.39, 6.6, 25.54], [-2.02, 9.2, 25.53], [-4.91, 3.92, 26.32], [-1.9, 6.62, 26.34], [-0.67, 7.91, 27.12], [-3.41, 5.26, 27.27], [-1.69, 8.97, 28.19], [0.37, 6.86, 28.19], [-4.52, 9.45, 7.21], [-6.95, 6.37, 7.21], [1.47, 2.64, 8.2], [4.21, 5.27, 8.26], [2.98, 4.0, 9.08], [-4.71, 6.53, 9.09], [-7.3, 6.58, 9.9], [0.5, 3.96, 9.9], [-8.48, 5.27, 10.67], [-5.74, 7.91, 10.92], [0.06, 0.84, 11.79], [2.88, 4.43, 11.79], [-7.08, 7.06, 12.68], [0.27, 3.48, 12.68], [4.21, 5.27, 13.58], [1.47, 2.64, 13.82], [0.31, 1.34, 14.64], [2.63, 3.93, 14.64], [-4.58, 9.2, 15.33], [-6.9, 6.61, 15.33], [-5.74, 7.9, 16.15], [-8.48, 5.27, 16.39], [2.81, 3.48, 17.29], [-4.54, 7.06, 17.29], [-4.34, 9.7, 18.14], [-7.13, 6.11, 18.14], [1.47, 2.64, 19.04], [4.21, 5.27, 19.28], [3.05, 3.97, 20.1], [-4.78, 6.57, 20.1], [-7.32, 6.57, 20.8], [0.51, 3.97, 20.8], [-8.48, 5.27, 21.62], [-5.74, 7.9, 21.86], [0.07, 0.84, 22.76], [2.86, 4.43, 22.76], [-7.08, 7.05, 23.63], [0.27, 3.49, 23.64], [4.21, 5.27, 24.51], [1.47, 2.63, 24.76], [0.28, 1.33, 25.53], [2.65, 3.94, 25.53], [-4.5, 9.17, 26.31], [-6.99, 6.64, 26.34], [-5.74, 7.91, 27.13], [-8.49, 5.26, 27.26], [3.02, 3.74, 28.19], [-4.73, 6.84, 28.2], [0.15, 4.18, 7.21], [3.19, 6.37, 7.21], [-3.6, 2.64, 8.2], [-0.87, 5.27, 8.26], [-2.09, 4.0, 9.08], [-0.04, 1.26, 9.09], [2.84, 6.58, 9.9], [-4.57, 3.96, 9.9], [1.67, 5.27, 10.67], [-1.07, 2.64, 10.92], [0.46, 6.11, 11.79], [-2.2, 4.43, 11.79], [-2.41, 1.79, 12.68], [-4.8, 3.48, 12.68], [-0.87, 5.27, 13.58], [-3.6, 2.64, 13.82], [0.71, 6.61, 14.64], [-2.44, 3.93, 14.64], [0.09, 3.93, 15.33], [-2.23, 1.34, 15.33], [-1.07, 2.64, 16.15], [1.67, 5.27, 16.39], [-2.26, 3.48, 17.29], [0.13, 1.79, 17.29], [0.33, 4.43, 18.14], [3.01, 6.11, 18.14], [-3.6, 2.64, 19.04], [-0.87, 5.27, 19.28], [-2.03, 3.97, 20.1], [-0.11, 1.3, 20.1], [2.83, 6.57, 20.8], [-4.56, 3.97, 20.8], [1.67, 5.27, 21.62], [-1.07, 2.64, 21.86], [0.48, 6.11, 22.76], [-2.21, 4.43, 22.76], [-2.41, 1.78, 23.62], [-4.8, 3.49, 23.62], [-0.87, 5.27, 24.52], [-3.6, 2.64, 24.75], [0.68, 6.61, 25.53], [-2.42, 3.94, 25.53], [0.17, 3.91, 26.35], [-2.31, 1.36, 26.3], [-1.08, 2.63, 27.12], [1.68, 5.29, 27.26], [-2.1, 3.68, 28.2], [-0.09, 1.52, 28.2], [0.84, 4.98, 60.02], [0.4, 7.43, 58.27], [2.78, 6.72, 56.17], [1.02, 4.96, 54.09], [0.57, 7.41, 52.33], [2.76, 6.72, 49.24], [-3.17, 3.9, 47.47], [0.51, 7.42, 45.39], [2.85, 6.71, 43.3], [-3.08, 3.9, 41.54], [0.44, 7.42, 38.45], [2.8, 6.71, 36.68], [1.02, 4.93, 34.58], [0.6, 7.39, 32.48], [2.94, 6.62, 30.75], [-1.96, 8.14, 60.02], [-7.87, 5.32, 58.27], [-5.49, 4.61, 56.17], [-1.78, 8.12, 54.09], [-7.71, 5.3, 52.33], [-5.52, 4.61, 49.24], [-5.97, 7.07, 47.47], [-7.77, 5.31, 45.39], [-5.43, 4.61, 43.3], [-5.88, 7.06, 41.54], [-7.83, 5.31, 38.45], [-5.48, 4.61, 36.68], [-1.75, 8.1, 34.62], [-7.67, 5.28, 32.55], [-5.26, 4.58, 30.77], [-3.3, 3.92, 60.02], [-3.73, 6.38, 58.27], [-1.36, 5.67, 56.17], [-3.12, 3.9, 54.09], [-3.57, 6.36, 52.33], [-1.38, 5.66, 49.24], [-1.83, 8.12, 47.47], [-3.63, 6.36, 45.39], [-1.29, 5.66, 43.3], [-1.74, 8.11, 41.54], [-3.69, 6.37, 38.45], [-1.34, 5.66, 36.68], [-3.1, 3.9, 34.58], [-3.53, 6.33, 32.54], [-1.2, 5.63, 30.78], [-0.5, 0.76, 60.02], [-0.93, 3.21, 58.27], [1.45, 2.5, 56.17], [-0.31, 0.74, 54.09], [-0.77, 3.2, 52.33], [1.42, 2.5, 49.24], [0.97, 4.96, 47.47], [-0.83, 3.2, 45.39], [1.51, 2.5, 43.3], [1.06, 4.95, 41.54], [-0.89, 3.2, 38.45], [1.46, 2.5, 36.68], [-0.28, 0.73, 34.59], [-0.74, 3.16, 32.52], [1.64, 2.45, 30.81], [-6.1, 7.09, 60.02], [3.21, 4.27, 58.27], [-4.16, 8.83, 56.17], [-5.92, 7.07, 54.09], [3.37, 4.25, 52.33], [-4.18, 8.82, 49.24], [-0.37, 0.74, 47.47], [3.31, 4.25, 45.39], [-4.09, 8.82, 43.3], [-0.28, 0.74, 41.54], [3.25, 4.26, 38.45], [-4.15, 8.82, 36.68], [-5.89, 7.05, 34.64], [3.42, 4.22, 32.51], [-3.96, 8.84, 30.78]], "largest_force_eV_per_A": 0.055}, "notes_on_the_results": {"warnings": ["Spin–orbit coupling may close or invert Bi₂Te₃'s gap, so its edges may be out by a few tenths of an eV.", "The comparison with measurements had no search of the whole zone, and took every spin–orbit shift from r²SCAN, so it doesn't test how the edges of Bi₂Te₃ are found here."]}, "run_times": ["structure search with the learned potential PET-MAD and D3 (219 atoms): 547 s on 16 vCPUs (AMD EPYC).", "r²SCAN+rVV10 potentials and edges of a bulk crystal in our DFT code, 2 runs (5 to 12 atoms): 5 to 7 s each on 16 vCPUs (AMD EPYC).", "HSE06 band edges of a bulk crystal in our DFT code, 2 runs (5 to 12 atoms): 10 to 24 s each on 16 vCPUs (AMD EPYC, Intel Xeon).", "r²SCAN+rVV10 relaxation of a slab in our DFT code, 3 runs (75 to 219 atoms): 36 to 877 s each on 16 vCPUs (AMD EPYC, Intel Xeon).", "r²SCAN+rVV10 single point of a slab in our DFT code, 3 runs (75 to 219 atoms): 40 to 432 s each on 16 vCPUs (AMD EPYC, Intel Xeon).", "HSE06 band edges of YNbO₄, at listed points and over the zone, in our DFT code (12 atoms): 17 s on 16 vCPUs (AMD EPYC).", "HSE06 band edges of Bi₂Te₃, at listed points and over the zone, in our DFT code (5 atoms): 14 s on 16 vCPUs (AMD EPYC).", "HSE06 band edges of Bi₂Te₃ over the zone, without and with spin–orbit coupling, each started from r²SCAN, in our DFT code (5 atoms): 174 s on 16 vCPUs (Intel Xeon)."]}